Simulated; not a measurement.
{"material": "P4₂/mmc PtS(100) on P6₃/mmc LaSeF(0001)", "family": "junctions of semiconductors and insulators", "design": {"substrate": "LaSeF", "film": "PtS", "fit": 1}, "method": "One abrupt interface between two stoichiometric slabs in vacuum, at 0 K, with the film strained to the substrate. Indices are on the axes of each space group's standard setting. Each crystal was relaxed beforehand in r²SCAN+rVV10 in VASP. The learned potential PET-MAD ranked its faces and endings, and with D3 chose the arrangement, and but for magnetic metals and some other magnets set the film's thinning and inner displacements and each slab's far face, which DFT holds as they are. r²SCAN+rVV10 in our DFT code (PAW, 480 eV, dipole correction) relaxed up to 6 Å on each side of the interface, and the same atoms of each slab alone, for up to three pairs of endings. The values are those of the pair with the highest work of separation less the cost of its two cuts, which is the potential's less what the bare slabs gain in DFT. Band edges are those of the unstrained bulk crystals in HSE06, plus any spin–orbit shift from r²SCAN in VASP, lined up by the atoms' potentials in each slab's middle, and followed to the interface along any field there.", "check_against_measurements": {"summary": "The valence offsets were compared with published measurements on 103 pairs, whatever face was measured, and the conduction offsets on 40, many of them derived from measured gaps. They were 0.91 and 0.93 eV off (root mean square). Half of the valence offsets were within 0.38 eV, but 19 missed by over 1 eV, and the worst by 3.9 eV. Sorted afterwards, those with a face that is said to be made neutral by a partly filled plane, or with a warning of a field, did no better than predicting no change, and those with a gap of over 6 eV were about 1.2 eV off. The work and the dipole are unchecked. About a fifth of the library was added after this comparison: most of its magnets, ordered alloys and semimetals, every crystal of over 24 atoms, and those with Pr, Nd or a noble gas.", "properties": {"valence offset": {"bar": "missed, with a mean error in a change of 0.92 eV, against a bar of 0.35 and 1.76 for predicting no change", "least_change_taken_as_resolved": "0.95 eV"}, "conduction offset": {"bar": "missed, with a mean error in a change of 0.70 eV, against a bar of 0.35 and 1.42 for predicting no change", "least_change_taken_as_resolved": "0.95 eV"}}}, "warnings": ["Nothing tests how far the two crystals would react in time, or whether this interface could be grown. Other faces, endings or oxygen contents can give very different values."], "caution": "Some of these results are doubtful; see the notes after them.", "substrate": {"formula": "LaSeF", "space_group": "P6_3/mmc", "lattice_lengths_A": [4.205, 4.205, 8.193], "face": "(0001)", "cells_in_the_ending": 2, "outer_planes_before_relaxing": "LaF, Se₂ at 2.0 Å", "on_the_relaxed_bare_face": "each element's outermost atom lies at a depth of 0.0 Å for F, 1.1 Å for La and 2.7 Å for Se", "hse06_gap_eV": 2.45, "r2scan_rvv10_gap_without_spin_orbit_coupling_eV": 2.08, "spin_orbit_coupling_included": true, "bare_ionisation_energy_eV": 4.54, "bare_electron_affinity_eV": 2.1}, "film": {"formula": "PtS", "space_group": "P4_2/mmc", "lattice_lengths_A": [3.476, 3.476, 6.121], "face": "(100)", "cells_in_the_ending": 2, "outer_planes_before_relaxing": "Pt, Pt₂S₄ at 1.7 Å", "on_the_relaxed_bare_face": "each element's outermost atom lies at a depth of 0.0 Å for Pt and 1.4 Å for S", "note": "The lattice lengths are the unstrained crystal's, and the bare levels the strained film's.", "hse06_gap_eV": 1.57, "r2scan_rvv10_gap_without_spin_orbit_coupling_eV": 0.8, "spin_orbit_coupling_included": true, "bare_ionisation_energy_eV": 5.85, "bare_electron_affinity_eV": 4.28}, "fit": "4 cells of PtS(100) on 6 of LaSeF(0001), with [010] along [01-10], in 91.9 Å² and 202 atoms; the film is strained by +4.8% and +3.0% in the plane and −3.7% along its normal", "values": {"valence_offset_eV": 0.8, "conduction_offset_eV": -0.08, "work_of_separation_J_per_m2": 1.0, "shortest_distance_across_A": 2.43, "interface_dipole_eV": 2.11, "alignment": "between types I and II, as the two conduction edges are nearly level"}, "standard_errors": {}, "definitions": {"valence_offset_eV": "The film's valence edge less the substrate's.", "conduction_offset_eV": "The film's conduction edge less the substrate's.", "work_of_separation_J_per_m2": "The energy to part the interface into two relaxed slabs, with the film still strained.", "shortest_distance_across_A": "The shortest distance between an atom of the substrate and one of the film.", "interface_dipole_eV": "How far joining raises the film's levels against the substrate's, from where a common vacuum level puts them."}, "search": ["the learned potential PET-MAD, with D3's dispersion, relaxed 32 placings of 4 pairs of endings, and has a work of separation of 1.06 J/m² for this one", "LaSeF(0001) is made neutral by a partly filled outer plane, and ends, before relaxing and in 2 cells of its face, in LaF, Se₂ at 2.0 Å", "PtS(100) is made neutral by a partly filled outer plane, and ends, before relaxing and in 2 cells of its face, in Pt, Pt₂S₄ at 1.7 Å"], "other_endings": ["in the same DFT with LaSeF ending in Se, La₂F₂ at 2.0 Å, which ranks 0.14 J/m² behind: valence offset +2.08 eV, conduction offset +1.20 eV, dipole +0.83 eV and work of separation 0.93 J/m², with a bare ionisation energy of 7.10 eV for LaSeF and Pt–Se nearest across (its joined cell's furthest atom, of F, moved 0.55 Å; less sure, for charge in r²SCAN's own bands and states deep in a bare slab's gap)", "in the same DFT with LaSeF ending in Se, La₂F₂ at 2.0 Å and PtS ending in PtS₂, Pt₂ at 1.7 Å, which ranks 0.69 J/m² behind: valence offset +1.65 eV, conduction offset +0.77 eV, dipole +0.74 eV and work of separation 0.37 J/m², with a bare ionisation energy of 7.10 eV for LaSeF, a bare ionisation energy of 6.19 eV for PtS and Pt–Se nearest across (its joined cell's furthest atom, of Se, moved 1.36 Å; less sure, for next to no gap in the joined cell and a rearranged joined cell)"], "bonding": "shortest distance across 2.43 Å (Pt–Se, the film's atom first); contacts within 1.17 times their covalent radii and 0.7 Å of both atoms' shortest: Pt–Se 3.3 per nm² at 2.43–2.53 Å, Pt–La 3.3 per nm² at 2.89–3.50 Å, S–La 6.5 per nm² at 3.04–3.57 Å", "structure": {"cell_A": [[-6.308, -3.642, 0.0], [6.308, -10.926, 0.0], [0.0, 0.0, 60.48]], "symbols": "La F Se Se La F La F Se Se La F La F Se Se La F La F Se Se La F La F Se Se La F La F Se Se La F La F Se Se La F La F Se Se La F La F Se Se La F La F Se Se La F La F Se Se La F La F Se Se La F La F Se Se La F La F Se Se La F La F Se Se La F Pt Pt S S Pt S S Pt Pt Pt S S Pt S S Pt Pt Pt S S Pt S S Pt Pt Pt S S Pt S S Pt Pt Pt S S Pt S S Pt Pt Pt S S Pt S S Pt Pt Pt S S Pt S S Pt Pt Pt S S Pt S S Pt Pt Pt S S Pt S S Pt Pt Pt S S Pt S S Pt Pt Pt S S Pt S S Pt Pt Pt S S Pt S S Pt Pt Pt S S Pt S S Pt Pt Pt S S Pt S S Pt", "substrate_atoms": 90, "positions_from_the_learned_potential_A": [[-0.21, -9.84, 8.93], [-1.53, -8.17, 7.82], [4.2, -7.28, 10.61], [-0.03, -7.31, 10.53], [0.01, -4.85, 12.6], [2.09, -6.08, 12.6], [-2.11, -8.5, 12.62], [0.03, -9.7, 12.64], [4.21, -7.28, 14.67], [0.0, -7.28, 14.67], [2.1, -6.07, 16.72], [0.0, -4.86, 16.72], [0.0, -9.71, 16.72], [-2.1, -8.5, 16.72], [4.21, -7.28, 18.77], [0.0, -7.28, 18.77], [0.0, -4.86, 20.81], [2.1, -6.07, 20.81], [-2.1, -8.5, 20.81], [0.0, -9.71, 20.81], [4.21, -7.28, 22.86], [0.0, -7.28, 22.86], [1.99, -6.01, 24.95], [-0.02, -4.83, 24.75], [0.13, -9.57, 25.05], [-2.13, -8.73, 25.13], [2.55, -7.34, 28.23], [-0.1, -7.13, 26.76], [-2.02, -8.38, 28.56], [-0.84, -10.19, 27.2], [-2.31, -6.2, 8.93], [-3.64, -4.53, 7.82], [2.1, -3.64, 10.61], [-2.14, -3.66, 10.53], [-2.09, -1.21, 12.6], [-0.02, -2.44, 12.6], [-4.21, -4.86, 12.62], [-2.07, -6.06, 12.64], [2.1, -3.64, 14.67], [-2.1, -3.64, 14.67], [0.0, -2.43, 16.72], [-2.1, -1.21, 16.72], [-2.1, -6.07, 16.72], [-4.21, -4.86, 16.72], [2.1, -3.64, 18.77], [-2.1, -3.64, 18.77], [-2.1, -1.21, 20.81], [0.0, -2.43, 20.81], [-4.21, -4.86, 20.81], [-2.1, -6.07, 20.81], [2.1, -3.64, 22.86], [-2.1, -3.64, 22.86], [-0.06, -2.45, 25.02], [4.14, -12.08, 24.91], [-2.15, -6.08, 24.88], [-4.27, -4.89, 24.79], [2.05, -3.61, 26.95], [-2.1, -3.7, 26.71], [-3.88, -4.67, 28.81], [-2.15, -6.11, 28.95], [-4.42, -2.56, 8.93], [0.57, -11.82, 7.82], [6.31, -10.93, 10.61], [2.07, -10.95, 10.53], [2.12, -8.49, 12.6], [4.19, -9.73, 12.6], [-0.0, -12.15, 12.62], [-4.18, -2.41, 12.64], [0.0, 0.0, 14.67], [2.1, -10.93, 14.67], [4.21, -9.71, 16.72], [2.1, -8.5, 16.72], [2.1, -13.35, 16.72], [0.0, -12.14, 16.72], [0.0, 0.0, 18.77], [2.1, -10.93, 18.77], [2.1, -8.5, 20.81], [4.21, -9.71, 20.81], [0.0, -12.14, 20.81], [2.1, -13.35, 20.81], [0.0, 0.0, 22.86], [2.1, -10.93, 22.86], [4.29, -9.73, 24.86], [2.27, -8.4, 24.96], [-4.16, -2.52, 24.94], [-0.02, -12.0, 25.42], [0.04, -0.1, 26.94], [2.5, -10.58, 27.16], [0.32, -12.06, 28.35], [2.2, -13.29, 28.68], [-1.41, -4.29, 52.66], [1.78, -13.42, 51.05], [-2.21, -2.85, 51.15], [-0.57, -5.71, 51.15], [-1.41, -7.9, 51.05], [0.92, -8.28, 51.24], [2.61, -11.21, 51.24], [-1.39, -4.28, 49.53], [1.76, -9.75, 49.66], [1.76, -13.37, 47.9], [-2.22, -2.86, 47.88], [-0.57, -5.71, 47.88], [-1.38, -7.94, 47.9], [0.96, -8.36, 47.93], [2.57, -11.14, 47.93], [-1.39, -4.29, 46.25], [1.76, -9.75, 46.25], [1.76, -13.39, 44.57], [-2.21, -2.88, 44.57], [-0.58, -5.7, 44.57], [-1.39, -7.93, 44.57], [0.95, -8.34, 44.57], [2.57, -11.16, 44.57], [-1.39, -4.29, 42.9], [1.76, -9.75, 42.9], [1.76, -13.39, 41.23], [-2.21, -2.88, 41.23], [-0.58, -5.7, 41.23], [-1.39, -7.93, 41.23], [0.95, -8.34, 41.23], [2.57, -11.16, 41.23], [-1.39, -4.29, 39.55], [1.76, -9.75, 39.55], [1.76, -13.39, 37.88], [-2.21, -2.88, 37.88], [-0.58, -5.7, 37.88], [-1.39, -7.93, 37.88], [0.95, -8.34, 37.88], [2.57, -11.16, 37.88], [-1.39, -4.29, 36.21], [1.76, -9.75, 36.21], [1.72, -13.42, 34.55], [-2.24, -2.91, 34.52], [-0.55, -5.65, 34.51], [-1.36, -7.89, 34.54], [0.98, -8.32, 34.55], [2.54, -11.19, 34.54], [-1.4, -4.28, 32.8], [1.75, -9.76, 32.85], [1.55, -13.38, 31.39], [-2.41, -2.9, 31.19], [-0.41, -5.65, 31.22], [-1.22, -7.85, 31.44], [1.1, -8.28, 31.23], [2.39, -11.14, 31.1], [2.0, -9.47, 29.37], [-4.56, -6.11, 52.66], [4.94, -11.59, 51.05], [-5.37, -4.67, 51.15], [-3.72, -7.53, 51.15], [1.75, -6.08, 51.05], [-2.24, -10.1, 51.24], [-0.54, -13.03, 51.24], [-4.54, -6.1, 49.53], [-1.39, -11.57, 49.66], [4.91, -11.55, 47.9], [-5.37, -4.68, 47.88], [-3.72, -7.54, 47.88], [1.77, -6.12, 47.9], [-2.19, -10.18, 47.93], [-0.59, -12.96, 47.93], [-4.55, -6.11, 46.25], [-1.39, -11.57, 46.25], [4.91, -11.57, 44.57], [-5.36, -4.7, 44.57], [-3.73, -7.52, 44.57], [1.76, -6.11, 44.57], [-2.21, -10.16, 44.57], [-0.58, -12.98, 44.57], [-4.55, -6.11, 42.9], [-1.39, -11.57, 42.9], [4.91, -11.57, 41.23], [-5.36, -4.7, 41.23], [-3.73, -7.52, 41.23], [1.76, -6.11, 41.23], [-2.21, -10.16, 41.23], [-0.58, -12.98, 41.23], [-4.55, -6.11, 39.55], [-1.39, -11.57, 39.55], [4.91, -11.57, 37.88], [-5.36, -4.7, 37.88], [-3.73, -7.52, 37.88], [1.76, -6.11, 37.88], [-2.21, -10.16, 37.88], [-0.58, -12.98, 37.88], [-4.55, -6.11, 36.21], [-1.39, -11.57, 36.21], [4.87, -11.61, 34.56], [-5.4, -4.73, 34.54], [-3.71, -7.48, 34.52], [1.79, -6.08, 34.54], [-2.18, -10.11, 34.59], [-0.61, -13.02, 34.58], [-4.57, -6.09, 32.83], [-1.39, -11.56, 32.95], [4.71, -11.6, 31.29], [-5.57, -4.68, 31.26], [-3.61, -7.47, 31.24], [1.89, -6.03, 31.46], [-2.12, -10.01, 31.42], [-0.77, -13.05, 31.27], [4.26, -8.02, 29.82]], "relaxed_positions_A": [[-0.21, -9.84, 8.93], [-1.53, -8.17, 7.82], [4.2, -7.28, 10.61], [-0.03, -7.31, 10.53], [0.01, -4.85, 12.6], [2.09, -6.08, 12.6], [-2.11, -8.5, 12.62], [0.03, -9.7, 12.64], [4.21, -7.28, 14.67], [0.0, -7.28, 14.67], [2.1, -6.07, 16.72], [0.0, -4.86, 16.72], [0.0, -9.71, 16.72], [-2.1, -8.5, 16.72], [4.21, -7.28, 18.77], [0.0, -7.28, 18.77], [0.0, -4.86, 20.81], [2.1, -6.07, 20.81], [-2.1, -8.5, 20.81], [0.0, -9.71, 20.81], [4.21, -7.28, 22.86], [0.0, -7.28, 22.86], [2.02, -6.0, 24.87], [-0.01, -4.84, 24.77], [0.13, -9.58, 25.03], [-2.11, -8.71, 25.16], [2.33, -7.25, 28.41], [-0.04, -7.14, 26.78], [-2.04, -8.38, 28.52], [-0.9, -10.23, 27.19], [-2.31, -6.2, 8.93], [-3.64, -4.53, 7.82], [2.1, -3.64, 10.61], [-2.14, -3.66, 10.53], [-2.09, -1.21, 12.6], [-0.02, -2.44, 12.6], [-4.21, -4.86, 12.62], [-2.07, -6.06, 12.64], [2.1, -3.64, 14.67], [-2.1, -3.64, 14.67], [0.0, -2.43, 16.72], [-2.1, -1.21, 16.72], [-2.1, -6.07, 16.72], [-4.21, -4.86, 16.72], [2.1, -3.64, 18.77], [-2.1, -3.64, 18.77], [-2.1, -1.21, 20.81], [0.0, -2.43, 20.81], [-4.21, -4.86, 20.81], [-2.1, -6.07, 20.81], [2.1, -3.64, 22.86], [-2.1, -3.64, 22.86], [-0.05, -2.45, 24.96], [4.14, -12.08, 24.92], [-2.14, -6.06, 24.88], [-4.27, -4.89, 24.81], [2.04, -3.61, 26.94], [-2.1, -3.7, 26.73], [-3.9, -4.66, 28.8], [-2.18, -6.13, 28.98], [-4.42, -2.56, 8.93], [0.57, -11.82, 7.82], [6.31, -10.93, 10.61], [2.07, -10.95, 10.53], [2.12, -8.49, 12.6], [4.19, -9.73, 12.6], [-0.0, -12.15, 12.62], [-4.18, -2.41, 12.64], [0.0, 0.0, 14.67], [2.1, -10.93, 14.67], [4.21, -9.71, 16.72], [2.1, -8.5, 16.72], [2.1, -13.35, 16.72], [0.0, -12.14, 16.72], [0.0, 0.0, 18.77], [2.1, -10.93, 18.77], [2.1, -8.5, 20.81], [4.21, -9.71, 20.81], [0.0, -12.14, 20.81], [2.1, -13.35, 20.81], [0.0, 0.0, 22.86], [2.1, -10.93, 22.86], [4.28, -9.74, 24.83], [2.29, -8.39, 25.0], [-4.15, -2.52, 24.93], [-0.01, -12.01, 25.41], [0.02, -0.1, 26.95], [2.49, -10.54, 27.21], [0.3, -12.1, 28.33], [2.2, -13.28, 28.67], [-1.45, -4.34, 52.74], [1.74, -13.46, 51.13], [-2.25, -2.9, 51.24], [-0.61, -5.76, 51.24], [-1.45, -7.95, 51.13], [0.88, -8.33, 51.32], [2.57, -11.26, 51.32], [-1.43, -4.33, 49.61], [1.72, -9.8, 49.74], [1.71, -13.42, 47.98], [-2.26, -2.91, 47.96], [-0.61, -5.76, 47.96], [-1.42, -7.99, 47.98], [0.92, -8.41, 48.01], [2.52, -11.19, 48.01], [-1.43, -4.34, 46.33], [1.72, -9.8, 46.33], [1.72, -13.44, 44.66], [-2.25, -2.93, 44.65], [-0.62, -5.74, 44.65], [-1.44, -7.98, 44.66], [0.9, -8.39, 44.65], [2.53, -11.21, 44.65], [-1.43, -4.34, 42.98], [1.72, -9.8, 42.98], [1.72, -13.44, 41.31], [-2.25, -2.93, 41.31], [-0.62, -5.74, 41.31], [-1.44, -7.98, 41.31], [0.9, -8.39, 41.31], [2.53, -11.21, 41.31], [-1.43, -4.34, 39.63], [1.72, -9.8, 39.63], [1.72, -13.44, 37.96], [-2.25, -2.93, 37.96], [-0.62, -5.74, 37.96], [-1.44, -7.98, 37.96], [0.9, -8.39, 37.96], [2.53, -11.21, 37.96], [-1.43, -4.34, 36.29], [1.72, -9.8, 36.29], [1.67, -13.47, 34.61], [-2.29, -2.97, 34.58], [-0.6, -5.69, 34.58], [-1.4, -7.94, 34.62], [0.94, -8.38, 34.61], [2.49, -11.23, 34.6], [-1.48, -4.34, 32.86], [1.69, -9.81, 32.89], [1.49, -13.46, 31.42], [-2.47, -2.97, 31.22], [-0.49, -5.72, 31.29], [-1.31, -7.94, 31.43], [1.03, -8.33, 31.3], [2.32, -11.22, 31.15], [1.86, -9.47, 29.42], [-4.61, -6.16, 52.74], [4.9, -11.64, 51.13], [-5.41, -4.72, 51.24], [-3.76, -7.58, 51.24], [1.71, -6.13, 51.13], [-2.28, -10.15, 51.32], [-0.58, -13.08, 51.32], [-4.59, -6.15, 49.61], [-1.43, -11.62, 49.74], [4.87, -11.6, 47.98], [-5.41, -4.73, 47.96], [-3.76, -7.58, 47.96], [1.73, -6.17, 47.98], [-2.24, -10.23, 48.01], [-0.63, -13.01, 48.01], [-4.59, -6.16, 46.33], [-1.43, -11.62, 46.33], [4.87, -11.62, 44.66], [-5.4, -4.75, 44.65], [-3.78, -7.57, 44.65], [1.72, -6.16, 44.66], [-2.25, -10.21, 44.65], [-0.62, -13.03, 44.65], [-4.59, -6.16, 42.98], [-1.43, -11.62, 42.98], [4.87, -11.62, 41.31], [-5.4, -4.75, 41.31], [-3.78, -7.57, 41.31], [1.72, -6.16, 41.31], [-2.25, -10.21, 41.31], [-0.62, -13.03, 41.31], [-4.59, -6.16, 39.63], [-1.43, -11.62, 39.63], [4.87, -11.62, 37.96], [-5.4, -4.75, 37.96], [-3.78, -7.57, 37.96], [1.72, -6.16, 37.96], [-2.25, -10.21, 37.96], [-0.62, -13.03, 37.96], [-4.59, -6.16, 36.29], [-1.43, -11.62, 36.29], [4.82, -11.66, 34.61], [-5.44, -4.78, 34.6], [-3.76, -7.52, 34.58], [1.75, -6.13, 34.6], [-2.22, -10.18, 34.65], [-0.67, -13.07, 34.63], [-4.62, -6.13, 32.88], [-1.45, -11.62, 32.98], [4.64, -11.66, 31.34], [-5.63, -4.75, 31.3], [-3.69, -7.53, 31.27], [1.82, -6.09, 31.5], [-2.2, -10.12, 31.44], [-0.83, -13.1, 31.28], [4.15, -8.07, 29.8]], "largest_force_eV_per_A": 0.078}, "notes_on_the_results": {"warnings": ["LaSeF's bare levels, and so the dipole, are those of its partly filled plane, and may be far from a real surface's. So may the line-up, where the crystals hardly bond.", "Alone, the slab of PtS has states deep in its gap, as a face that isn't fully reconstructed does. Its bare levels, the dipole and the work may therefore be far from a real surface's, and so may the line-up where the crystals hardly bond.", "The joined cell has rearranged, moving an atom of Se in LaSeF by 2.4 Å, and another search could end elsewhere.", "The crystals have begun to react or mix, and the values include that. These atoms have lost at least half of their shortest bonds to their own crystal, and are bonded to the other: 1 Se of LaSeF (from La to Pt)."]}, "run_times": ["structure search with the learned potential PET-MAD and D3 (202 atoms): 828 s on 16 vCPUs (AMD EPYC).", "r²SCAN+rVV10 potentials and edges of a bulk crystal in our DFT code, 2 runs (4 to 6 atoms): 6 to 8 s each on 16 vCPUs (AMD EPYC, Intel Xeon).", "HSE06 band edges of a bulk crystal in our DFT code, 2 runs (4 to 6 atoms): 8 to 10 s each on 16 vCPUs (AMD EPYC, Intel Xeon).", "r²SCAN+rVV10 relaxation of a slab in our DFT code, 7 runs (90 to 202 atoms): 78 to 2,701 s each on 16 vCPUs (AMD EPYC, Intel Xeon).", "r²SCAN+rVV10 single point of a slab in our DFT code, 7 runs (90 to 202 atoms): 43 to 1,058 s each on 16 vCPUs (Intel Xeon)."]}